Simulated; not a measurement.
{"reaction": "GeCl4 + CH3CH2OH → GeCl3OCH2CH3 + HCl", "what": "Protolysis in the gas: the CH3CH2O of CH3CH2OH takes the place of Cl on Ge, and that leaves with its H.", "about": "One reaction of two uncharged molecules in the gas. The first is a precursor for atomic layer or chemical vapour deposition, a fragment of one or the product of its earlier exchanges, and the other a co-reactant, etchant, by-product or radical that it may meet. Such reactions run where doses overlap, and are only analogues of those on a surface. The reaction was listed by rule, so the same pair may react faster in another way, and its molecules may never have been made. Each is taken as a monomer, though some, such as BH3 and many of Al's, dimerise. Formulas show which atoms are joined, and no multiple bonds.", "method": {"program": "PySCF 2.15.1, in Gaussian basis sets with density fitting. Elements beyond Kr have scalar-relativistic core potentials, and lighter ones no relativity.", "search": "The learned potential OrbMol-v2 searched each molecule's shapes, conformers and spins. It sought the path from random guesses with the bonds half made, and by drawing the free molecules together, and followed each saddle down on both sides. Isomers of one complex are taken to interconvert freely.", "structures": "The lowest few forms of each molecule and the lowest path's saddles were relaxed in ωB97X-D3(BJ), in def2-TZVP with def2-SVP on C and H. So were that path's intermediates, and the reactants' complex and the deepest one where the potential binds them by over 34 kJ/mol, in one whole spin. That functional also gave the harmonic vibrations (by finite differences), the dipoles, the Mayer bond orders and the Hirshfeld charges, whose free atoms are spherical, spin-restricted Hartree–Fock ones.", "energies": "Single points on those structures in def2-TZVPD, with no counterpoise correction. ωB97M-V is the main method, and each molecule has the spin that is lowest in it. Open shells are unrestricted, and so is a singlet saddle, pair's complex or molecule with a partly filled d shell, where ωB97X-D3(BJ) finds that lower. Those states were tested for stability only in that functional, from which the others start. The d⁰ molecules of Cr, Ru and Os were tested too, unless a doubt says otherwise, but are taken as open shells only where all four functionals prefer that by 8 kJ/mol or more, since exact exchange favours it. Other singlet molecules are restricted and untested. r²SCAN has no exact exchange, and usually puts barriers too low. Spin–orbit coupling is left out, but for the levels of free O, OH and halogen atoms, which are from separate first-order PBE0 runs in our DFT code.", "CCSD(T)": "On restricted Hartree–Fock orbitals with a frozen core, in def2-TZVPP, plus MP2's change on going to def2-QZVPP. It isn't extrapolated to a complete basis. Transition metals' outer s and p shells, and the d shells of Ga to Br and In to I, are correlated in these valence bases with no counterpoise correction, which overbinds their saddles and complexes (by up to 26 kJ/mol, or 39%, in a few tests in MP2).", "thermal_terms": "Ideal gases at 1 bar, of rigid rotors with unscaled harmonic vibrations, each in one conformer. The entropy of modes under about 100 cm⁻¹ is damped by Grimme's formula. All the methods share these terms.", "rates": "Transition-state theory from the free reactants over each saddle, with Eckart's tunnelling. That is in series with their meeting, as hard spheres 5 Å across, and with the products' parting, by detailed balance with such a meeting (or for a single product, with its falling apart at kT/h). They're forward rates, in the limit of high pressure, with any complex in a steady state. An error of 10 kJ/mol changes one eightfold at 300 °C. The shared entropies' error can be tenfold too, and isn't in the spread."}, "known_errors": ["Against measurements on small molecules, ωB97M-V missed three of our five marks. Its reaction enthalpies are off by 7 kJ/mol on average (8%) in 27 cases with no transition metal, which passed, and by 20 (24%) in 14 with one, which missed. Its 16 rates of abstraction are off threefold on average, which passed. Its 12 other rates are off twentyfold, and their changes between like cases by 106%, which missed. The worst are its only two of transition metals: Ti(NMe2)4 with NH3 is ten million times too slow, for no known reason, and Fe(CO)4 with H2, which changes spin, 20,000 times too fast. Its 20 activation energies are off by 7 kJ/mol (42%), which missed. In that order CCSD(T), which lacks that Ti case, is off by 6%, 16%, elevenfold, eightfold and 21%. Four more cases have no calculated rate. Nearly all the rates are of silanes and germanes, and none is of Mo, W, Ru, Rh or Ir, nor of an exchange between centres, a silylation, an addition to an oxo or a transfer of O.", "In 47 random cases with a rate, most of them small, a separate search from other random starts gave one over ten times higher in 1 (2%), by 300,000 times, and over ten times lower in 2.", "DFT refines only the potential's lowest saddle for a stage, unless that fails. "], "molecules": {"GeCl4": {"spin": "singlet", "reacting_bonds": ["Ge–Cl 2.11 Å, order 1.12"], "charges_e": ["Ge +0.42"], "dipole_D": 0.0, "symmetry_number": 12}, "CH3CH2OH": {"spin": "singlet", "reacting_bonds": ["H–O 0.96 Å, order 0.98"], "dipole_D": 1.66, "symmetry_number": 1}, "GeCl3OCH2CH3": {"spin": "singlet", "reacting_bonds": ["Ge–O 1.74 Å, order 1.12"], "charges_e": ["Ge +0.48"], "dipole_D": 1.97, "symmetry_number": 1}, "HCl": {"spin": "singlet", "reacting_bonds": ["H–Cl 1.28 Å, order 0.99"], "dipole_D": 1.26, "symmetry_number": 1}}, "reaction_enthalpy_at_298_K_kJ_mol": {"ωB97M-V": 13.5, "PW6B95-D3(BJ)": 17.2, "PBE0-D3(BJ)": 18.9, "r²SCAN-D4": 12.6, "CCSD(T)": 7.4, "range": "11.5 kJ/mol, 83% of their mean size", "signs": "agree"}, "of_which_zero_point_kJ_mol": -9.9, "reaction_entropy_at_298_K_J_mol_K": -7.4, "ωB97M-V_reaction_free_energy_at_1_bar_kJ_mol": {"100 °C": 17.0, "200 °C": 18.6, "300 °C": 20.3, "400 °C": 22.0}, "paths": [{"whole_spin": "singlet", "tries": 240, "path": "The lowest found. A lower one may exist.", "stages": [{"saddle_between": "the reactants' complex and the products' complex, by descents in DFT", "imaginary_mode_cm-1": "362i", "enthalpy_over_the_free_reactants_at_298_K_kJ_mol": {"ωB97M-V": 60.1, "PW6B95-D3(BJ)": 63.4, "PBE0-D3(BJ)": 56.3, "r²SCAN-D4": 49.0, "CCSD(T)": 64.4, "range": "15.4 kJ/mol, 26% of their mean size", "signs": "agree"}, "of_which_zero_point_kJ_mol": -4.9, "entropy_at_298_K_J_mol_K": -164.6, "parting": ["Ge–Cl 2.74 Å, order 0.41", "H–O 1.14 Å, order 0.52"], "forming": ["Ge–O 1.85 Å, order 0.76", "H–Cl 1.61 Å, order 0.46"], "charge_on_the_first_reactants_atoms_e": -0.18, "structure_Å": "Cl 0.00 0.00 0.00; Ge 2.01 0.60 0.05; Cl 2.44 2.64 -0.30; Cl 2.86 -0.34 -1.68; Cl 1.55 1.37 2.64; C 5.29 0.62 1.09; H 6.35 0.34 1.09; H 5.09 1.17 0.15; H 5.10 1.29 1.94; C 4.44 -0.63 1.18; H 4.55 -1.28 0.31; H 4.67 -1.22 2.09; O 3.02 -0.33 1.30; H 2.62 0.25 2.19"}]}], "rates": {"°C": [100, 200, 300, 400], "log10_rate_constant_cm3_per_molecule_and_s": {"ωB97M-V": [-23.5, -21.6, -20.4, -19.5], "PW6B95-D3(BJ)": [-23.9, -22.0, -20.7, -19.7], "PBE0-D3(BJ)": [-23.0, -21.2, -20.0, -19.2], "r²SCAN-D4": [-21.9, -20.4, -19.4, -18.6], "CCSD(T)": [-24.1, -22.1, -20.8, -19.8], "range": [2.2, 1.7, 1.4, 1.2]}, "ωB97M-V_log10_chance_per_collision": [-14.0, -12.2, -11.0, -10.2], "ωB97M-V_limited_at_300_°C_by": "a saddle", "ωB97M-V_tunnelling_factor_at_the_highest_saddle": [1.1, 1.1, 1.0, 1.0]}, "run_times": ["search over shapes, conformers and spins, with the learned potential OrbMol-v2, 4 runs (2 to 12 atoms): 10 to 31 s each on 4 vCPUs (AMD EPYC, Intel Xeon).", "ωB97X-D3(BJ) relaxations and vibrations, and single points in four functionals, in PySCF, 2 runs (5 to 12 atoms): 176 to 871 s each on 8 vCPUs (AMD EPYC).", "ωB97X-D3(BJ) relaxations and vibrations, and single points in four functionals, in PySCF, 2 runs (2 to 9 atoms): 8 to 112 s each on 4 vCPUs (AMD EPYC, Intel Xeon).", "search for a reaction's path, with the learned potential OrbMol-v2, 2 runs (14 atoms): 238 to 682 s each on 16 vCPUs (AMD EPYC, Intel Xeon).", "ωB97X-D3(BJ) saddle search and vibrations, and single points in four functionals, in PySCF (14 atoms): 3,344 s on 8 vCPUs (AMD EPYC).", "CCSD(T) in a triple-zeta basis, and MP2 in that and a quadruple-zeta one, in PySCF (14 atoms): 3,881 s on 32 vCPUs (Intel Xeon).", "CCSD(T) in a triple-zeta basis, and MP2 in that and a quadruple-zeta one, in PySCF (5 atoms): 247 s on 8 vCPUs (AMD EPYC).", "CCSD(T) in a triple-zeta basis, and MP2 in that and a quadruple-zeta one, in PySCF, 2 runs (2 to 9 atoms): 4 to 73 s each on 4 vCPUs (AMD EPYC, Intel Xeon).", "CCSD(T) in a triple-zeta basis, and MP2 in that and a quadruple-zeta one, in PySCF (12 atoms): 3,017 s on 16 vCPUs (Intel Xeon)."]}